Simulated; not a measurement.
{"formula": "Cm5PS4", "space_group": "R-3m", "property": "magnetic ground state among collinear orders", "method": {"name": "r²SCAN", "program": "dft", "known_error": "On compounds of Ce, Yb and the actinides in our tests, it told rightly whether a magnet has a net moment or is an antiferromagnet in 29 of 41, and gave moments to 30 of 43 that have no magnetic order."}, "notes": ["The moments are spins alone, and a site's is that within a sphere whose radius is about 0.4 of its atom's shortest bond.", "A label such as Cm1 counts that element's sites, in the structure's order.", "The values with spin–orbit coupling rest on a further run, with no atom moved and the spins started along c. All the others leave it out.", "Nearly all the compounds of Cm from which the hull is built are copies of like elements' compounds, so a missing competing phase is likelier than usual.", "r²SCAN can choose the wrong magnetic order in a metal."], "caution": "Some of these results are doubtful; see the notes after them.", "structure": {"cell": {"a": 4.011, "c": 48.877}, "sites": [["Cm", "3a", 0, 0, 0], ["Cm", "6c", 0, 0, 0.1995], ["Cm", "6c", 0, 0, 0.399], ["P", "3b", 0, 0, 0.5], ["S", "6c", 0, 0, 0.0988], ["S", "6c", 0, 0, 0.3004]], "relaxed_in": "r²SCAN", "starting_structure": "a guess, made by putting other elements into another crystal's structure, with its cell estimated from like compounds, by learned potentials and a fit to DFT's volumes"}, "values": {"magnetic_order": "antiferromagnetic", "kind_of_order_is_decided_in_this_method": true, "net_moment_μB_per_formula_unit": 0.0, "site_moments_μB": {"Cm1": [6.68, -6.68], "Cm2": [6.7, -6.7], "Cm3": [6.68, -6.68]}, "with_spin_orbit": {"sizes_of_spin_moments_μB": {"Cm": 6.52}}, "without_it_on_the_same_k_points": {"sizes_of_spin_moments_μB": {"Cm": 6.69}}, "list_of_orders": [{"order": "the ground state's order (spins opposed in 1/3 of the Cm1–Cm3 pairs at 3.96 Å, 1/3 of the Cm2–Cm2 pairs at 3.97 Å, 2/3 at 4.01 Å, 1/3 of the Cm2–Cm3 pairs at 4.06 Å, all of the Cm1–Cm3 pairs at 5.63 Å and all of the Cm2–Cm3 pairs at 5.71 Å)", "energy_meV_per_magnetic_atom": -77}, {"order": "spins opposed in all of the Cm1–Cm3 pairs at 3.96 Å, all of the Cm2–Cm2 pairs at 3.97 Å, none at 4.01 Å, all of the Cm2–Cm3 pairs at 4.06 Å, all of the Cm1–Cm3 pairs at 5.63 Å and all of the Cm2–Cm3 pairs at 5.71 Å", "energy_meV_per_magnetic_atom": -74}, {"order": "spins opposed in 1/3 of the Cm1–Cm3 pairs at 3.96 Å, 2/3 of the Cm2–Cm2 pairs at 3.97 Å, 2/3 at 4.01 Å, 1/3 of the Cm2–Cm3 pairs at 4.06 Å, all of the Cm1–Cm3 pairs at 5.63 Å and all of the Cm2–Cm3 pairs at 5.71 Å", "energy_meV_per_magnetic_atom": -70}, {"order": "parallel spins", "energy_meV_per_magnetic_atom": 0}]}, "ground_state": {"method": "r²SCAN", "program": "dft", "energy_above_hull_meV_per_atom": 11}, "notes_on_the_results": {"notes": ["By their coarse meshes of k-points, the list's energies can be several meV off.", "Spins are opposed in 1/3 of the Cm1–Cm3 pairs at 3.96 Å and in 1/3 of the Cm2–Cm2 pairs at 3.96 Å. The pairs that S bridges at over 140° are Cm–S–Cm at 5.63 Å (180°) and 5.70 Å (179°), all opposed.", "This is the lowest state found from 22 collinear starts. The list's distances and energies, per Cm, are from rougher runs with fewer k-points, on the structure relaxed from parallel spins. With the two compared states relaxed and with the full k-points, this state lies 78 meV per Cm below parallel spins. The list leaves out further states, from −63 up.", "In its magnetic order, a distortion strains the crystal by up to 0.6%, which is averaged out in the structure that is given."]}}